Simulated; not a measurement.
{"property": "nucleation of a metal on a surface: a small cluster, flat against heaped", "metal": "Ti", "atoms": 5, "substrate": "monolayer MoTe₂", "series": ["Ti clusters on monolayer MoTe₂, by the number of atoms", "Clusters of 5 atoms on monolayer MoTe₂, by the metal", "Clusters of 5 Ti atoms, by the substrate"], "slab": "It's one free-standing layer. Its cell has 48 atoms.", "method": "Plane-wave PAW DFT, with a dipole correction, a 2×2 k-mesh and 0.03 eV of Gaussian smearing, from which the energies are extrapolated to none. r²SCAN+rVV10 (cutoff 450 eV) chose the structures. PBEsol (420 eV) and rev-vdW-DF2 (420 eV) relaxed those again wherever they give a value, with no wider search. Each of these has its own lattice constant. In the DFT code each final energy had a search for lower electronic states with collinear spins, which doesn't try every magnetic order. There is no spin–orbit, zero-point or thermal term, and no vibrations were calculated. The free atom is in each method's lowest state, which needn't be the real atom's.", "search": "The learned potentials PET-MAD-S v1.6.0 and PET-OMat-S v1.0.0 (with D3) and a third one relaxed 470 random, grown and altered starts, and any that split or came within 4.3 Å of its periodic image was dropped. r²SCAN+rVV10 at 450 eV on a 1×1 k-mesh shifted off Γ began to relax 19 of their low structures, and went on with 5, of which 2 had the full settings. A potential also chose some of the relaxations' steps, but every structure here ends on DFT's own forces (at most 0.06 eV/Å, or 0.08 in the other relaxed methods).", "definitions": "A cluster is heaped if an atom sits on top of others, or stands over 1.2 Å above one and clearly further from the slab, so an upright one counts. Any other is called flat, and can be tilted, puckered or even three-dimensional. Either may be a saddle. One under which a bond of the slab has parted counts apart, as reacted. Reactions, alloying and defects weren't searched for. But for their difference, the energies are of the lower of flat and heaped, and a positive binding is a gain.", "known_errors": "This method missed our own marks against measurements. In r²SCAN+rVV10, dimers' binding on metals had a median error of 47% (0.09 eV; always guessing the measured median gives 34%), too strong in 6 of 14, with the right sign in 10 of 11 changes over 0.1 eV. Lone atoms' binding, nearly all on metals, had a median error of 26% (0.53 eV; always guessing the measured median gives 15%), too strong in 21 of 26, with the right sign in 48 of 62 changes over 0.1 eV. Whether the flat cluster of six is the lower gave the observed wetting in 50 of 59 pairs, and wrongly said 'wets' in 9 and 'does not wet' in 0, while guessing that metals alone are wetted gets 50. No nitride, silica or passivated face was among these. A search of twice the effort from another seed, on 25 random pairs of this sort, ended over 0.1 eV lower for 8 of 129 structures and as much higher for 1 (by at most 1.2 eV, or 11% of that one's binding against free atoms). It found 6 forms that the first hadn't, and missed 3. With a denser mesh (and a metal one layer thicker) or a wider sheet, the binding per atom of 12 clusters of four against free atoms moved by at most 0.09 eV (2%). Heaped less flat moved by at most 0.11 eV (10% of its mean size), but for one case whose new search missed the lowest heap, by 2.0 eV.", "doubts": ["Some of these results are doubtful; see the notes after them."], "note": "Its flat form's atoms differ in height by 1.1 Å, so that form isn't a level layer.", "energies_eV": {"heaped less flat, for the whole cluster (positive if flat is lower)": {"r²SCAN+rVV10": -1.13, "PBEsol": -1.21, "rev-vdW-DF2": -1.22}, "binding per atom, against lone adatoms": {"r²SCAN+rVV10": 1.17}, "binding of the last atom, against a lone adatom": {"r²SCAN+rVV10": 1.92}, "energy per atom over the bulk metal": {"r²SCAN+rVV10": 1.89, "PBEsol": 1.93, "rev-vdW-DF2": 1.9}, "binding per atom, against free atoms": {"r²SCAN+rVV10": 2.99, "PBEsol": 3.89, "rev-vdW-DF2": 3.49}, "binding against two clusters, of 3 and 2 atoms": {"r²SCAN+rVV10": 2.59, "PBEsol": 2.53, "rev-vdW-DF2": 2.66}}, "agreement_on_the_sign": {"heaped less flat, for the whole cluster (positive if flat is lower)": "all 3 methods agree", "binding per atom, against lone adatoms": "all 3 methods agree"}, "structures_in_r²SCAN+rVV10": {"surface_cell_ang": [[14.16, 0.0], [7.08, 12.26]], "flat": {"shape": "three-dimensional", "raised_atoms": 0, "distances_between_neighbours_ang": [2.36, 2.4, 2.66, 2.69, 2.75, 2.83, 3.13], "each_atom's_nearest_in_the_slab_ang": ["Te 2.79, Te 2.99", "Te 2.74", "Te 2.70, Te 2.78, Te 2.86", "Te 2.71, Te 2.71, Te 2.96", "Te 2.66, Te 2.80, Te 2.84"], "heights_over_the_clean_slab's_highest_atom_but_H_ang": [2.16, 2.75, 1.76, 1.69, 1.69], "largest_move_of_a_slab_atom_but_H_ang": 0.35, "bader_charge_e": 2.53, "atoms'_Hirshfeld_moments_muB": [1.5, 0.0, 1.8, -0.6, 2.0], "moment_of_the_cell_muB": 6.0, "highest_filled_and_lowest_empty_level_on_the_mesh_from_the_vacuum_eV": [-3.69, -3.39], "binding_within_the_cluster_lifted_off_and_frozen_eV": 7.88, "binding_of_that_frozen_cluster_to_the_slab_eV": 5.92, "distance_to_its_periodic_image_ang": 9.4, "atoms_from_its_middle_ang": ["Ti 1.25 0.06 0.15", "Ti -1.00 -1.25 0.74", "Ti 0.65 -2.68 -0.25", "Ti -1.28 0.84 -0.32", "Ti 0.37 3.03 -0.32"], "nearest_slab_atoms_ang": ["Te 0.55 1.24 -2.28", "Te 2.31 -1.61 -2.10", "Te -3.35 1.47 -1.95", "Te -1.40 -1.64 -1.94", "Te 0.42 -4.90 -1.90", "Te -1.40 4.43 -1.97", "Te 2.23 4.42 -1.96"]}, "heaped": {"shape": "three-dimensional", "raised_atoms": 1, "distances_between_neighbours_ang": [2.5, 2.5, 2.56, 2.56, 2.75, 2.76, 2.79, 2.79, 2.89], "each_atom's_nearest_in_the_slab_ang": ["Te 2.71, Te 2.88, Te 2.89", "Te 2.72, Te 2.94, Te 2.94", "Te 2.92, Te 2.93", "Te 4.16", "Te 2.71, Te 2.88, Te 2.89"], "heights_over_the_clean_slab's_highest_atom_but_H_ang": [1.76, 1.85, 2.42, 3.76, 1.76], "largest_move_of_a_slab_atom_but_H_ang": 0.38, "bader_charge_e": 2.17, "atoms'_Hirshfeld_moments_muB": [0.6, 1.4, 1.7, 1.3, 0.6], "moment_of_the_cell_muB": 4.0, "highest_filled_and_lowest_empty_level_on_the_mesh_from_the_vacuum_eV": [-3.55, -3.23], "binding_within_the_cluster_lifted_off_and_frozen_eV": 9.82, "binding_of_that_frozen_cluster_to_the_slab_eV": 5.12, "distance_to_its_periodic_image_ang": 10.6, "atoms_from_its_middle_ang": ["Ti -0.86 -1.17 -0.55", "Ti 1.93 -1.11 -0.46", "Ti -1.87 1.08 0.11", "Ti 0.21 -0.12 1.45", "Ti 0.59 1.33 -0.55"], "nearest_slab_atoms_ang": ["Te 0.57 -0.33 -2.69", "Te -1.20 -3.41 -2.33", "Te 2.35 2.75 -2.34", "Te -3.05 -0.27 -2.21", "Te -1.29 2.78 -2.21", "Te 4.14 -0.28 -2.22", "Te 2.31 -3.44 -2.22"]}}, "lone_adatom": {"binding_against_the_free_atom_eV": {"r²SCAN+rVV10": 1.82}, "in_r²SCAN+rVV10": {"each_atom's_nearest_in_the_slab_ang": ["Te 2.70, Te 2.70, Te 2.75"], "heights_over_the_clean_slab's_highest_atom_but_H_ang": [1.69], "largest_move_of_a_slab_atom_but_H_ang": 0.13, "bader_charge_e": 0.88, "atoms'_Hirshfeld_moments_muB": [2.4], "moment_of_the_cell_muB": 4.0, "highest_filled_and_lowest_empty_level_on_the_mesh_from_the_vacuum_eV": [-3.72, -3.44]}}, "free_atom's_unpaired_electrons": {"r²SCAN+rVV10": 4.0, "PBEsol": 4.0, "rev-vdW-DF2": 3.5, "HSE06+D3(BJ)": 2.0}, "bulk_metal_cohesive_energy_eV": {"r²SCAN+rVV10": 4.87, "PBEsol": 5.82, "rev-vdW-DF2": 5.38}, "clean_slab_in_r²SCAN+rVV10": {"band_edges_from_the_vacuum_on_a_3x3_mesh_through_Gamma_eV": [-5.07, -3.9]}, "other_runs": "Those of the lone adatom, the clean slab and the other references are in this pair's record of two atoms, and each smaller cluster's in its own.", "notes_on_the_results": {"doubts": ["With 4 Ti a reacted structure lies lower in r²SCAN+rVV10, so the intact ones that the energies use are only metastable.", "The program questioned the state or energy of the flat cluster of 4 in r²SCAN+rVV10 (unconfirmed_state), the flat cluster of 4 in HSE06+D3(BJ) (unconfirmed_state) and the flat cluster in PBEsol (reoriented_spins)."]}, "run_times": ["relaxations with a learned potential, and not DFT, 5 runs (53 atoms): 1 to 22 s each on one shared H100.", "search for a cluster's structures on the learned potential PET-MAD-S v1.6.0 (53 atoms): 256 s on 8 vCPUs (AMD EPYC).", "search for a cluster's structures on the learned potential PET-OMat-S v1.0.0 (53 atoms): 196 s on 8 vCPUs (Intel Xeon).", "r²SCAN+rVV10 points of a first look at a cluster, in the DFT code, 11 runs (53 atoms): 249 to 495 s each on 8 vCPUs (AMD EPYC, AMD EPYC 9755, Intel Xeon).", "r²SCAN+rVV10 points of a first look at a cluster (first steps chosen on PET-OMat-S v1.0.0, corrected to them), in the DFT code, 4 runs (53 atoms): 266 to 981 s each on 8 vCPUs (AMD EPYC, Intel Xeon).", "r²SCAN+rVV10 points of a first look at a cluster (first steps chosen on PET-MAD-S v1.6.0, corrected to them), in the DFT code, 4 runs (53 atoms): 279 to 761 s each on 8 vCPUs (AMD EPYC 9755, Intel Xeon).", "r²SCAN+rVV10 points that relax a cluster (first steps chosen on PET-MAD-S v1.6.0, corrected to them), in the DFT code (53 atoms): 1,148 s on 8 vCPUs (AMD EPYC 9755).", "r²SCAN+rVV10 points that relax a cluster, in the DFT code, 2 runs (53 atoms): 250 to 2,117 s each on 8 vCPUs (AMD EPYC 9755).", "r²SCAN+rVV10 points that relax a cluster (first steps chosen on PET-OMat-S v1.0.0, corrected to them), in the DFT code, 2 runs (53 atoms): 157 to 454 s each on 8 vCPUs (AMD EPYC, Intel Xeon).", "r²SCAN+rVV10 points that relax a cluster, with the search for lower states (first steps chosen on PET-MAD-S v1.6.0, corrected to them), in the DFT code (53 atoms): 4,557 s on 16 vCPUs (Intel Xeon).", "r²SCAN+rVV10 points that relax a cluster, with the search for lower states (first steps chosen on PET-OMat-S v1.0.0, corrected to them), in the DFT code (53 atoms): 1,875 s on 16 vCPUs (AMD EPYC).", "PBEsol points that relax a cluster, with the search for lower states (first steps chosen on PET-MAD-S v1.6.0, corrected to them), in the DFT code (53 atoms): 1,308 s on 16 vCPUs (Intel Xeon).", "rev-vdW-DF2 points that relax a cluster, with the search for lower states (first steps chosen on PET-MAD-S v1.6.0, corrected to them), in the DFT code (53 atoms): 497 s on 16 vCPUs (AMD EPYC).", "r²SCAN+rVV10 single points of a cluster lifted off its slab, with the search for lower states, in the DFT code, 2 runs (5 atoms): 1,311 to 2,398 s each on 8 vCPUs (Intel Xeon).", "PBEsol points that relax a cluster, with the search for lower states (first steps chosen on PET-OMat-S v1.0.0, corrected to them), in the DFT code (53 atoms): 2,132 s on 16 vCPUs (Intel Xeon).", "rev-vdW-DF2 points that relax a cluster, with the search for lower states (first steps chosen on PET-OMat-S v1.0.0, corrected to them), in the DFT code (53 atoms): 683 s on 16 vCPUs (AMD EPYC)."]}